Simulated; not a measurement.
{"reaction": "IrH(PF3)3 + NH3 → IrH2(NH2)(PF3)3", "what": "Oxidative addition in the gas: the metal inserts into the N–H bond of NH3.", "about": "One reaction of two uncharged molecules in the gas. The first is a precursor for atomic layer or chemical vapour deposition, a fragment of one or the product of its earlier exchanges, and the other a co-reactant, etchant, by-product or radical that it may meet. Such reactions run where doses overlap, and are only analogues of those on a surface. The reaction was listed by rule, so the same pair may react faster in another way, and its molecules may never have been made. Each is taken as a monomer, though some, such as BH3 and many of Al's, dimerise. Formulas show which atoms are joined, and no multiple bonds.", "method": {"program": "PySCF 2.15.1, in Gaussian basis sets with density fitting. Elements beyond Kr have scalar-relativistic core potentials, and lighter ones no relativity.", "search": "The learned potential OrbMol-v2 searched each molecule's shapes, conformers and spins. It sought the path from random guesses with the bonds half made, and by drawing the free molecules together, and followed each saddle down on both sides. Isomers of one complex are taken to interconvert freely.", "structures": "The lowest few forms of each molecule and the lowest path's saddles were relaxed in ωB97X-D3(BJ), in def2-TZVP with def2-SVP on C and H. So were that path's intermediates, and the reactants' complex and the deepest one where the potential binds them by over 34 kJ/mol, in one whole spin. That functional also gave the harmonic vibrations (by finite differences), the dipoles, the Mayer bond orders and the Hirshfeld charges, whose free atoms are spherical, spin-restricted Hartree–Fock ones.", "energies": "Single points on those structures in def2-TZVPD, with no counterpoise correction. ωB97M-V is the main method, and each molecule has the spin that is lowest in it. Open shells are unrestricted, and so is a singlet saddle, pair's complex or molecule with a partly filled d shell, where ωB97X-D3(BJ) finds that lower. Those states were tested for stability only in that functional, from which the others start. The d⁰ molecules of Cr, Ru and Os were tested too, unless a doubt says otherwise, but are taken as open shells only where all four functionals prefer that by 8 kJ/mol or more, since exact exchange favours it. Other singlet molecules are restricted and untested. r²SCAN has no exact exchange, and usually puts barriers too low. Spin–orbit coupling is left out, but for the levels of free O, OH and halogen atoms, which are from separate first-order PBE0 runs in our DFT code.", "thermal_terms": "Ideal gases at 1 bar, of rigid rotors with unscaled harmonic vibrations, each in one conformer. The entropy of modes under about 100 cm⁻¹ is damped by Grimme's formula. All the methods share these terms.", "rates": "Transition-state theory from the free reactants over each saddle, with Eckart's tunnelling. That is in series with their meeting, as hard spheres 5 Å across, and with the products' parting, by detailed balance with such a meeting (or for a single product, with its falling apart at kT/h). They're forward rates, in the limit of high pressure, with any complex in a steady state. An error of 10 kJ/mol changes one eightfold at 300 °C. The shared entropies' error can be tenfold too, and isn't in the spread."}, "known_errors": ["Against measurements on small molecules, ωB97M-V missed three of our five marks. Its reaction enthalpies are off by 7 kJ/mol on average (8%) in 27 cases with no transition metal, which passed, and by 20 (24%) in 14 with one, which missed. Its 16 rates of abstraction are off threefold on average, which passed. Its 12 other rates are off twentyfold, and their changes between like cases by 106%, which missed. The worst are its only two of transition metals: Ti(NMe2)4 with NH3 is ten million times too slow, for no known reason, and Fe(CO)4 with H2, which changes spin, 20,000 times too fast. Its 20 activation energies are off by 7 kJ/mol (42%), which missed. In that order CCSD(T), which lacks that Ti case, is off by 6%, 16%, elevenfold, eightfold and 21%. Four more cases have no calculated rate. Nearly all the rates are of silanes and germanes, and none is of Mo, W, Ru, Rh or Ir, nor of an exchange between centres, a silylation, an addition to an oxo or a transfer of O.", "In 47 random cases with a rate, most of them small, a separate search from other random starts gave one over ten times higher in 1 (2%), by 300,000 times, and over ten times lower in 2.", "DFT refines only the potential's lowest saddle for a stage, unless that fails. "], "caution": "Some of these results are doubtful; see the notes after them.", "molecules": {"IrH(PF3)3": {"spin": "singlet", "charges_e": ["Ir -0.23"], "dipole_D": 0.33, "symmetry_number": 1}, "NH3": {"spin": "singlet", "reacting_bonds": ["N–H 1.01 Å, order 1.00"], "charges_e": ["N -0.33"], "dipole_D": 1.7, "symmetry_number": 3}, "IrH2(NH2)(PF3)3": {"spin": "triplet", "reacting_bonds": ["Ir–N 2.04 Å, order 0.76", "Ir–H 1.61 Å, order 0.81"], "charges_e": ["Ir -0.09"], "dipole_D": 4.05, "symmetry_number": 1}}, "the_parted_bond_in_the_product": "N–H 3.63 Å, order 0.04", "reaction_enthalpy_at_298_K_kJ_mol": {"ωB97M-V": 236.8, "PW6B95-D3(BJ)": 233.8, "PBE0-D3(BJ)": 219.6, "r²SCAN-D4": 196.0, "range": "40.8 kJ/mol, 18% of their mean size", "signs": "agree"}, "of_which_zero_point_kJ_mol": -4.3, "reaction_entropy_at_298_K_J_mol_K": -141.0, "ωB97M-V_reaction_free_energy_at_1_bar_kJ_mol": {"100 °C": 289.6, "200 °C": 303.7, "300 °C": 317.5, "400 °C": 331.1}, "paths": [{"whole_spin": "singlet", "tries": 192, "path": "The lowest that one search found. A lower one may exist.", "another_search": "Those tries were in two searches, and the other's path is 0.0 powers of ten slower at 300 °C in ωB97M-V.", "stages": [{"saddle_between": "the reactants' complex and the product, by descents on the potential, whose saddle is like this one", "imaginary_mode_cm-1": "1380i", "enthalpy_over_the_free_reactants_at_298_K_kJ_mol": {"ωB97M-V": 83.2, "PW6B95-D3(BJ)": 96.7, "PBE0-D3(BJ)": 79.7, "r²SCAN-D4": 72.1, "range": "24.6 kJ/mol, 30% of their mean size", "signs": "agree"}, "of_which_zero_point_kJ_mol": -2.3, "entropy_at_298_K_J_mol_K": -156.5, "parting": ["N–H 1.47 Å, order 0.28"], "forming": ["Ir–N 2.17 Å, order 0.62", "Ir–H 1.65 Å, order 0.57"], "charge_on_the_first_reactants_atoms_e": 0.04, "structure_Å": "Ir 0.00 0.00 0.00; F -0.38 1.76 2.71; P 0.20 0.44 2.12; F 1.63 0.52 2.73; F -0.41 -0.56 3.15; F 3.26 0.57 -0.08; P 1.94 0.76 -0.89; F 2.12 2.27 -1.25; F 2.42 0.15 -2.24; F -2.36 1.41 -1.74; P -1.43 1.63 -0.51; F -2.51 2.04 0.54; F -0.91 3.06 -0.85; H 0.83 -1.33 0.45; N -0.84 -1.31 -1.51; H -1.25 -1.08 -0.11; H -1.12 -0.78 -2.32; H -0.14 -1.99 -1.76"}], "lowest_complexes_found": [{"what": "the reactants' complex", "enthalpy_over_the_free_reactants_at_298_K_kJ_mol": {"ωB97M-V": -107.4, "PW6B95-D3(BJ)": -94.9, "PBE0-D3(BJ)": -105.5, "r²SCAN-D4": -103.3, "range": "12.5 kJ/mol, 12% of their mean size", "signs": "agree"}, "entropy_at_298_K_J_mol_K": -167.5, "parting": ["N–H 1.02 Å, order 0.96"], "forming": ["Ir–N 2.22 Å, order 0.37", "Ir–H 2.76 Å, order 0.00"], "charge_on_the_first_reactants_atoms_e": -0.28}]}, {"whole_spin": "triplet", "tries": 128, "path": "The lowest found. A lower one may exist.", "stages": [{"saddle_between": "the reactants' complex and the product, by descents in DFT", "imaginary_mode_cm-1": "1372i", "enthalpy_over_the_free_reactants_at_298_K_kJ_mol": {"ωB97M-V": 308.5, "PW6B95-D3(BJ)": 301.3, "PBE0-D3(BJ)": 287.6, "r²SCAN-D4": 264.2, "range": "44.3 kJ/mol, 15% of their mean size", "signs": "agree"}, "of_which_zero_point_kJ_mol": -8.1, "entropy_at_298_K_J_mol_K": -137.6, "parting": ["N–H 1.49 Å, order 0.39"], "forming": ["Ir–N 2.14 Å, order 0.43", "Ir–H 1.73 Å, order 0.50"], "charge_on_the_first_reactants_atoms_e": -0.08, "spin_on_them": 1.43, "structure_Å": "Ir 0.00 0.00 0.00; F -1.58 -0.44 3.66; P -1.08 -0.64 2.14; F -0.43 -2.05 2.40; F -2.50 -1.09 1.63; F 2.45 1.14 -1.98; P 1.21 0.19 -1.86; F 0.51 0.56 -3.21; F 1.91 -1.12 -2.34; F -2.90 -0.46 -1.41; P -1.93 0.61 -0.84; F -2.95 1.37 0.08; F -1.96 1.59 -2.05; H -0.42 -1.47 -0.43; N 1.36 1.11 1.23; H 1.30 1.08 2.24; H 2.28 1.42 0.94; H 1.45 -0.33 0.90"}]}], "rates": {"whole_spin": "singlet", "°C": [100, 200, 300, 400], "log10_rate_constant_cm3_per_molecule_and_s": {"ωB97M-V": [-46.9, -39.7, -35.0, -31.6], "PW6B95-D3(BJ)": [-46.5, -39.4, -34.7, -31.3], "PBE0-D3(BJ)": [-44.5, -37.8, -33.4, -30.2], "r²SCAN-D4": [-41.2, -35.2, -31.2, -28.4], "range": [5.7, 4.5, 3.8, 3.2]}, "ωB97M-V_log10_chance_per_collision": [-37.7, -30.5, -25.8, -22.4], "ωB97M-V_limited_at_300_°C_by": "the product's own free energy, as it can't fall apart faster than kT/h, so this is only a ceiling", "ωB97M-V_tunnelling_factor_at_the_highest_saddle": [1.0, 1.0, 1.0, 1.0]}, "doubts": ["A single product has to lose its energy in collisions, so at a reactor's low pressure the rate can be far lower, or the product may fall apart in another way.", "An open 5d shell has strong spin–orbit coupling, which is left out, and can move these energies by tens of kJ/mol.", "Some of these results are doubtful; see the notes after them."], "notes_on_the_results": {"caution": ["No singlet minimum was found for IrH2(NH2)(PF3)3. In ωB97X-D3(BJ) every such start rearranged, the best to a form at least 290 kJ/mol lower, in which a new P–N bond has formed. So the values below are for a high-lying triplet, and not for what the pair would really form."], "doubts": ["In ωB97X-D3(BJ) IrH2(NH2)(PF3)3 has a singlet form at least 290 kJ/mol lower, in which a new P–N bond has formed, so it may not last.", "DFT didn't confirm the potential's lowest saddle for a stage of the triplet path, so the one given is from its next, which was up to 39 kJ/mol higher.", "The rate is the singlet path's, which the products in their lowest spins can reach only by a change of spin. That crossing wasn't calculated, and can make it far slower, unless they can first form in that spin at little cost.", "The product's values are for its lowest isomer, whose new ligands are 168° apart. The path may end in a higher isomer that has them side by side, and no way between the two was sought."]}, "run_times": ["search over shapes, conformers and spins, with the learned potential OrbMol-v2, 3 runs (4 to 18 atoms): 12 to 112 s each on 4 vCPUs (AMD EPYC).", "ωB97X-D3(BJ) relaxations and vibrations, and single points in four functionals, in PySCF, 2 runs (14 to 18 atoms): 2,361 to 12,574 s each on 32 vCPUs (AMD EPYC).", "ωB97X-D3(BJ) relaxations and vibrations, and single points in four functionals, in PySCF (4 atoms): 16 s on 4 vCPUs (AMD EPYC).", "search for a reaction's path, with the learned potential OrbMol-v2, 4 runs (18 atoms): 222 to 750 s each on 16 vCPUs (AMD EPYC, Intel Xeon).", "ωB97X-D3(BJ) saddle search and vibrations, and single points in four functionals, in PySCF, 3 runs (18 atoms): 2,187 to 39,580 s each on 32 vCPUs (AMD EPYC, Intel Xeon).", "ωB97X-D3(BJ) relaxation of a complex, its vibrations, and single points in four functionals, in PySCF, 2 runs (18 atoms): 2,224 to 2,667 s each on 32 vCPUs (AMD EPYC).", "ωB97X-D3(BJ) descents from a saddle, in PySCF (18 atoms): 6,493 s on 32 vCPUs (AMD EPYC)."]}